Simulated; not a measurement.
{"formula": "SrPd2In2", "space_group": "Pnma", "property": "Bader charges", "method": {"name": "r²SCAN, with Bader's analysis of the density", "program": "our DFT code", "known_error": "In our tests on over 100 crystals, our DFT code's and VASP's mean charges of an element differed by 0.01 e in the median, and by about 0.3 e at most, in perchlorates, where our DFT code's match a calculation with all the electrons."}, "notes": ["Sites are numbered by element in the order of the structure's list, and are given only where an element's atoms differ by 0.05 e or more.", "A Bader charge is not an oxidation state: in a salt it's usually smaller, and in an alloy it also counts how the atoms share the space.", "Our own script averages the atoms' charges, and gives any maximum of the density on a bond between two like atoms of a non-metal or metalloid to those atoms.", "Electrons between the atoms, as in an electride, count as an atom's unless the density has a maximum there."], "structure": {"cell": {"a": 8.52, "b": 4.575, "c": 11.978}, "sites": [["Sr", "4c", 0.2138, 0.25, 0.1632], ["Pd", "4c", 0.411, 0.25, 0.4774], ["Pd", "4c", 0.4712, 0.25, 0.8385], ["In", "4c", 0.1015, 0.25, 0.4495], ["In", "4c", 0.1357, 0.25, 0.8566]], "relaxed_in": "r²SCAN", "starting_structure": "a guess, made by putting other elements into another crystal's structure, and relaxing or resizing it with learned potentials"}, "values": {"mean_charges_e": {"Sr": 1.42, "Pd": -0.95, "In": 0.23}, "charges_of_unlike_sites_e": {"Pd1": -0.85, "Pd2": -1.04}, "mean_basin_volumes_Å3": {"Sr": 19.8, "Pd": 25.4, "In": 23.0}}, "ground_state": {"method": "r²SCAN", "program": "our DFT code", "energy_above_hull_meV_per_atom": 25, "magnetic_order": "none"}, "run_times": {"this_property": ["Our DFT code, r²SCAN single point with Bader charges (20 atoms, 192 k-points): 51 s on 16 vCPUs (Intel Xeon)."]}}